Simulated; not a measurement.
{"material": "Pm-3m YbHg(110) on P-4m2 InGaSb₂(112) [zincblende (110)]", "family": "metals on semiconductors and insulators", "design": {"substrate": "InGaSb2", "film": "YbHg", "fit": 1}, "method": "One abrupt interface between two stoichiometric slabs in vacuum, at 0 K, with the film strained to the substrate. Indices are on the axes of each space group's standard setting. Each crystal was relaxed beforehand in r²SCAN+rVV10 in VASP. The learned potential PET-MAD ranked its faces and endings, and with D3 chose the arrangement, and but for magnetic metals and some other magnets set the film's thinning and inner displacements and each slab's far face, which DFT holds as they are. r²SCAN+rVV10 in our DFT code (PAW, 480 eV, dipole correction) relaxed up to 6 Å on each side of the interface, and the same atoms of each slab alone, for up to three pairs of endings. The values are those of the pair with the highest work of separation less the cost of its two cuts, which is the potential's less what the bare slabs gain in DFT. Band edges are those of the unstrained bulk crystals in HSE06, plus any spin–orbit shift from r²SCAN in VASP, lined up by the atoms' potentials in each slab's middle, and followed to the interface along any field there.", "check_against_measurements": {"summary": "The barriers were compared with published measurements on 249 pairs, whatever face was measured and with a pair's two barriers related by its measured gap, and were 0.45 eV off for electrons and 0.53 for holes (root mean square), with the largest misses on wide gaps. Their differences between two substrates under one metal beat predicting none, though for electrons only narrowly without the gaps of over 5 eV, but those between two metals on one substrate didn't: they were 0.44 eV off against 0.38, though 70% of those measured at 0.2 eV or more had the right sign. The works were compared with those of 62 pairs, mostly from liquid drops on ceramics or glass and then raised by 28% (the median by which the solid metals' calculated surface energies exceed their liquids' measured surface tensions), and were 0.76 J/m² too high on average, most of all on nitrides, SiC and diamond, and their differences were worse than predicting none (1.04 against 0.54 J/m²). The dipole is unchecked. Where two metals' barriers were calculated to differ by 0.65 eV or more, the measured difference was typically a third of that, so a ranking of metals is the calculation's, and may not hold in real contacts. The 25 electron barriers that were calculated at 0.6 eV or less, with 1.5 eV or more for holes, were 0.5 eV too low on average. About a fifth of the library was added after this comparison: most of its magnets, ordered alloys and semimetals, every crystal of over 24 atoms, and those with Pr, Nd or a noble gas. Eleven electron barriers with those metals, seven of them Cr's, were then 0.77 eV off, or 0.43 without Cr on BN, which was 2.2 eV too low. Three more were stopped unfinished.", "properties": {"electron barrier": {"bar": "missed, with an error in a change of substrate of 0.63 eV, against a bar of 0.40 and 1.31 for predicting no change", "least_change_taken_as_resolved": "0.65 eV"}, "hole barrier": {"bar": "missed, with an error in a change of substrate of 0.80 eV, against a bar of 0.40 and 1.71 for predicting no change", "least_change_taken_as_resolved": "0.8 eV"}}, "failed": {"a barrier's change between two metals on one substrate": "an error of 0.44 eV, against a bar of 0.40 and 0.38 for predicting no change", "work of separation": "an error in a change of 1.04 J/m², against a bar of 0.45 and 0.54 for predicting no change"}}, "warnings": ["InGaSb₂ is a small ordered cell, which stands for a crystal whose mixed atoms are usually disordered. Its gap and band edges may differ from a random one's by a few tenths of an eV.", "Nothing tests how far the two crystals would react in time, or whether this interface could be grown. Other faces, endings or oxygen contents can give very different values."], "caution": "Some of these results are doubtful; see the notes after them.", "substrate": {"formula": "InGaSb2", "space_group": "P-4m2", "lattice_lengths_A": [4.445, 4.445, 6.388], "face": "(112)", "cells_in_the_ending": 1, "outer_planes_before_relaxing": "InGaSb₂, InGaSb₂ at 2.3 Å", "on_the_relaxed_bare_face": "each element's outermost atom lies at a depth of 0.0 Å for Sb, 0.8 Å for In and 0.9 Å for Ga", "hse06_gap_eV": 0.11, "r2scan_rvv10_gap_without_spin_orbit_coupling_eV": 0.06, "spin_orbit_coupling_included": true, "bare_ionisation_energy_eV": 4.49, "bare_electron_affinity_eV": 4.38}, "film": {"formula": "YbHg", "space_group": "Pm-3m", "lattice_lengths_A": [3.637, 3.637, 3.637], "face": "(110)", "cells_in_the_ending": 1, "outer_planes_before_relaxing": "YbHg, YbHg at 2.6 Å", "on_the_relaxed_bare_face": "each element's outermost atom lies at a depth of 0.0 Å for Yb and 0.1 Å for Hg", "note": "The lattice lengths are the unstrained crystal's, and the bare levels the strained film's.", "bare_work_function_eV": 3.42}, "fit": "3 cells of YbHg(110) on 1 of InGaSb₂(112), with [1-11] along [1-10], in 56.3 Å² and 70 atoms; the film is strained by +0.6% and −0.2% in the plane and +0.0% along its normal", "values": {"electron_barrier_eV": 0.06, "hole_barrier_eV": 0.05, "work_of_separation_J_per_m2": 1.4, "shortest_distance_across_A": 2.88, "interface_dipole_eV": -1.03}, "standard_errors": {"electron_barrier_eV": 0.2, "hole_barrier_eV": 0.2, "interface_dipole_eV": 0.2}, "definitions": {"electron_barrier_eV": "The substrate's conduction edge less the Fermi level.", "hole_barrier_eV": "The Fermi level less the substrate's valence edge.", "work_of_separation_J_per_m2": "The energy to part the interface into two relaxed slabs, with the film still strained.", "shortest_distance_across_A": "The shortest distance between an atom of the substrate and one of the film.", "interface_dipole_eV": "How far joining raises the film's levels against the substrate's, from where a common vacuum level puts them.", "standard_errors": "Rough allowances for tied endings, a field in a slab, charge in r²SCAN's bands or a semimetal's gap on the k-mesh. They aren't statistical, and leave out the method's own error."}, "search": ["the learned potential PET-MAD, with D3's dispersion, relaxed 32 placings, and has a work of separation of 1.35 J/m² for this one", "InGaSb₂ ends, before relaxing and in one cell of its face, in InGaSb₂, InGaSb₂ at 2.3 Å", "YbHg ends, before relaxing and in one cell of its face, in YbHg, YbHg at 2.6 Å", "InGaSb₂'s indices are on its ordered cell's axes, and its (112) is the (110) face of its parent zincblende", "the potential has no spin, and was given Ca in place of Yb"], "other_endings": [], "bonding": "shortest distance across 2.88 Å (Hg–In, the film's atom first); contacts within 1.17 times their covalent radii and 0.7 Å of both atoms' shortest: Hg–In 1.8 per nm² at 2.88 Å, Hg–Ga 1.8 per nm² at 2.90 Å, Hg–Sb 1.8 per nm² at 2.98 Å, Yb–Ga 3.6 per nm² at 3.07–3.28 Å, Yb–Sb 7.1 per nm² at 3.08–3.46 Å, Yb–In 1.8 per nm² at 3.17 Å", "structure": {"cell_A": [[6.286, 0.0, 0.0], [0.0, 8.962, 0.0], [0.0, 0.0, 48.0]], "symbols": "Sb In Ga Sb Sb In Ga Sb Sb In Ga Sb Sb In Ga Sb Sb In Ga Sb Sb In Ga Sb Sb In Ga Sb Sb In Ga Sb Sb In Ga Sb Sb In Ga Sb Yb Hg Yb Hg Yb Hg Yb Hg Yb Hg Yb Hg Yb Hg Yb Hg Yb Hg Yb Hg Yb Hg Yb Hg Yb Hg Yb Hg Yb Hg", "substrate_atoms": 40, "positions_from_the_learned_potential_A": [[1.5, 8.56, 7.06], [2.68, 1.99, 7.9], [2.7, 6.4, 7.97], [1.28, 4.32, 7.21], [4.77, 6.37, 9.59], [0.08, 8.69, 9.54], [0.04, 4.2, 9.59], [4.76, 2.04, 9.75], [1.57, 4.15, 11.8], [3.14, 6.47, 11.88], [3.14, 1.99, 11.88], [1.57, 8.79, 11.95], [4.71, 1.94, 14.04], [0.0, 4.26, 14.12], [0.0, 8.74, 14.12], [4.71, 6.58, 14.19], [1.57, 8.7, 16.28], [3.14, 2.06, 16.36], [3.14, 6.54, 16.36], [1.57, 4.38, 16.43], [4.71, 6.5, 18.52], [0.0, 8.82, 18.6], [0.0, 4.34, 18.6], [4.71, 2.17, 18.67], [1.57, 4.29, 20.76], [3.14, 6.61, 20.84], [3.14, 2.13, 20.84], [1.57, 8.93, 20.91], [4.71, 2.09, 23.0], [0.06, 4.37, 23.13], [6.24, 8.87, 23.04], [4.74, 6.67, 23.12], [1.57, 8.8, 25.16], [3.12, 2.17, 25.31], [3.12, 6.65, 25.21], [1.56, 4.5, 25.53], [4.58, 6.65, 27.41], [0.31, 8.75, 27.64], [6.17, 4.47, 27.73], [4.68, 2.15, 27.66], [4.44, 8.51, 40.94], [1.3, 8.51, 40.74], [0.25, 7.01, 38.13], [5.49, 1.04, 38.27], [4.44, 8.51, 35.49], [1.3, 8.51, 35.49], [0.13, 7.03, 32.9], [5.52, 1.05, 32.63], [4.28, 8.6, 29.88], [1.18, 8.33, 30.4], [0.25, 2.53, 40.94], [3.39, 2.53, 40.74], [2.35, 1.04, 38.13], [1.3, 4.03, 38.27], [0.25, 2.53, 35.49], [3.39, 2.53, 35.49], [2.37, 1.0, 32.85], [1.36, 4.08, 32.69], [0.47, 2.41, 29.97], [3.54, 2.65, 30.43], [2.34, 5.52, 40.94], [5.49, 5.52, 40.74], [4.44, 4.03, 38.13], [3.4, 7.02, 38.27], [2.34, 5.52, 35.49], [5.49, 5.52, 35.49], [4.49, 4.03, 32.89], [3.22, 6.87, 32.43], [2.41, 5.45, 29.36], [5.64, 5.48, 30.38]], "relaxed_positions_A": [[1.5, 8.56, 7.06], [2.68, 1.99, 7.9], [2.7, 6.4, 7.97], [1.28, 4.32, 7.21], [4.77, 6.37, 9.59], [0.08, 8.69, 9.54], [0.04, 4.2, 9.59], [4.76, 2.04, 9.75], [1.57, 4.15, 11.8], [3.14, 6.47, 11.88], [3.14, 1.99, 11.88], [1.57, 8.79, 11.95], [4.71, 1.94, 14.04], [0.0, 4.26, 14.12], [0.0, 8.74, 14.12], [4.71, 6.58, 14.19], [1.57, 8.7, 16.28], [3.14, 2.06, 16.36], [3.14, 6.54, 16.36], [1.57, 4.38, 16.43], [4.71, 6.5, 18.52], [0.0, 8.82, 18.6], [0.0, 4.34, 18.6], [4.71, 2.17, 18.67], [1.57, 4.29, 20.76], [3.14, 6.61, 20.84], [3.14, 2.13, 20.84], [1.57, 8.93, 20.91], [4.69, 2.07, 23.01], [0.04, 4.35, 23.11], [6.25, 8.87, 23.05], [4.75, 6.67, 23.12], [1.56, 8.78, 25.19], [3.11, 2.16, 25.34], [3.14, 6.64, 25.23], [1.55, 4.5, 25.48], [4.52, 6.57, 27.5], [0.27, 8.7, 27.65], [6.29, 4.49, 27.74], [4.75, 2.13, 27.65], [4.43, 8.53, 40.79], [1.28, 8.53, 40.58], [0.24, 7.03, 37.97], [5.48, 1.06, 38.11], [4.43, 8.53, 35.33], [1.29, 8.53, 35.33], [0.22, 7.05, 32.81], [5.5, 1.05, 32.62], [4.39, 8.55, 29.97], [1.3, 8.45, 30.32], [0.24, 2.55, 40.79], [3.38, 2.55, 40.58], [2.33, 1.06, 37.97], [1.29, 4.05, 38.11], [0.24, 2.55, 35.33], [3.38, 2.55, 35.33], [2.36, 1.06, 32.77], [1.28, 4.07, 32.72], [0.39, 2.48, 30.03], [3.45, 2.57, 30.29], [2.33, 5.54, 40.79], [5.47, 5.54, 40.58], [4.43, 4.04, 37.97], [3.39, 7.03, 38.11], [2.33, 5.54, 35.33], [5.48, 5.54, 35.33], [4.41, 4.04, 32.79], [3.33, 7.0, 32.58], [2.4, 5.51, 29.73], [5.61, 5.48, 30.38]], "largest_force_eV_per_A": 0.012}, "notes_on_the_results": {"known_limit": "Against measurements of liquid metals on crystals with a gap, this method's works of separation did worse than predicting no change. They are those of ideal, clean faces, and can be many times the measured ones, above all on diamond, SiC and nitrides. ", "warnings": ["r²SCAN inverts InGaSb₂'s bands, at least with spin–orbit coupling, so its shifts are those of its p and s levels at Γ, which were told apart once beforehand. Its edges are less sure for that.", "The Fermi level has reached r²SCAN's own conduction band, whose carriers hold it back, so the barriers are less sure. The edges are read just behind the relaxed atoms."]}, "run_times": ["structure search with the learned potential PET-MAD and D3 (70 atoms): 131 s on 16 vCPUs (AMD EPYC).", "r²SCAN+rVV10 potentials and edges of a bulk crystal in our DFT code (4 atoms): 4 s on 16 vCPUs (AMD EPYC).", "HSE06 band edges of a bulk crystal in our DFT code (4 atoms): 6 s on 16 vCPUs (AMD EPYC).", "r²SCAN+rVV10 relaxation of a slab in our DFT code, 2 runs (30 to 70 atoms): 205 to 1,678 s each on 16 vCPUs (AMD EPYC).", "r²SCAN+rVV10 single point of a slab in our DFT code, 2 runs (30 to 70 atoms): 155 to 1,217 s each on 16 vCPUs (AMD EPYC).", "r²SCAN+rVV10 relaxation of a slab in our DFT code (40 atoms): 100 s on 16 vCPUs (Intel Xeon).", "r²SCAN+rVV10 single point of a slab in our DFT code (40 atoms): 54 s on 16 vCPUs (AMD EPYC)."]}